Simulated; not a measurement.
{"reaction": "Rh(acac)(CO) + CH3OH → RhH(CH3O)(acac)(CO)", "what": "Oxidative addition in the gas: the metal inserts into the O–H bond of CH3OH.", "abbreviations": {"acac": "acetylacetonate, C5H7O2"}, "about": "One reaction of two uncharged molecules in the gas. The first is a precursor for atomic layer or chemical vapour deposition, a fragment of one or the product of its earlier exchanges, and the other a co-reactant, etchant, by-product or radical that it may meet. Such reactions run where doses overlap, and are only analogues of those on a surface. The reaction was listed by rule, so the same pair may react faster in another way, and its molecules may never have been made. Each is taken as a monomer, though some, such as BH3 and many of Al's, dimerise. Formulas show which atoms are joined, and no multiple bonds.", "method": {"program": "PySCF 2.15.1, in Gaussian basis sets with density fitting. Elements beyond Kr have scalar-relativistic core potentials, and lighter ones no relativity.", "search": "The learned potential OrbMol-v2 searched each molecule's shapes, conformers and spins. It sought the path from random guesses with the bonds half made, and by drawing the free molecules together, and followed each saddle down on both sides. Isomers of one complex are taken to interconvert freely.", "structures": "The lowest few forms of each molecule and the lowest path's saddles were relaxed in ωB97X-D3(BJ), in def2-TZVP with def2-SVP on C and H. So were that path's intermediates, and the reactants' complex and the deepest one where the potential binds them by over 34 kJ/mol, in one whole spin. That functional also gave the harmonic vibrations (by finite differences), the dipoles, the Mayer bond orders and the Hirshfeld charges, whose free atoms are spherical, spin-restricted Hartree–Fock ones.", "energies": "Single points on those structures in def2-TZVPD, with no counterpoise correction. ωB97M-V is the main method, and each molecule has the spin that is lowest in it. Open shells are unrestricted, and so is a singlet saddle, pair's complex or molecule with a partly filled d shell, where ωB97X-D3(BJ) finds that lower. Those states were tested for stability only in that functional, from which the others start. The d⁰ molecules of Cr, Ru and Os were tested too, unless a doubt says otherwise, but are taken as open shells only where all four functionals prefer that by 8 kJ/mol or more, since exact exchange favours it. Other singlet molecules are restricted and untested. r²SCAN has no exact exchange, and usually puts barriers too low. Spin–orbit coupling is left out, but for the levels of free O, OH and halogen atoms, which are from separate first-order PBE0 runs in our DFT code.", "thermal_terms": "Ideal gases at 1 bar, of rigid rotors with unscaled harmonic vibrations, each in one conformer. The entropy of modes under about 100 cm⁻¹ is damped by Grimme's formula. All the methods share these terms.", "rates": "Transition-state theory from the free reactants over each saddle, with Eckart's tunnelling. That is in series with their meeting, as hard spheres 5 Å across, and with the products' parting, by detailed balance with such a meeting (or for a single product, with its falling apart at kT/h). They're forward rates, in the limit of high pressure, with any complex in a steady state. An error of 10 kJ/mol changes one eightfold at 300 °C. The shared entropies' error can be tenfold too, and isn't in the spread."}, "known_errors": ["Against measurements on small molecules, ωB97M-V missed three of our five marks. Its reaction enthalpies are off by 7 kJ/mol on average (8%) in 27 cases with no transition metal, which passed, and by 20 (24%) in 14 with one, which missed. Its 16 rates of abstraction are off threefold on average, which passed. Its 12 other rates are off twentyfold, and their changes between like cases by 106%, which missed. The worst are its only two of transition metals: Ti(NMe2)4 with NH3 is ten million times too slow, for no known reason, and Fe(CO)4 with H2, which changes spin, 20,000 times too fast. Its 20 activation energies are off by 7 kJ/mol (42%), which missed. In that order CCSD(T), which lacks that Ti case, is off by 6%, 16%, elevenfold, eightfold and 21%. Four more cases have no calculated rate. Nearly all the rates are of silanes and germanes, and none is of Mo, W, Ru, Rh or Ir, nor of an exchange between centres, a silylation, an addition to an oxo or a transfer of O.", "In 47 random cases with a rate, most of them small, a separate search from other random starts gave one over ten times higher in 1 (2%), by 300,000 times, and over ten times lower in 2.", "DFT refines only the potential's lowest saddle for a stage, unless that fails. "], "molecules": {"Rh(acac)(CO)": {"spin": "singlet", "other_spins_over_it_kJ_mol": {"triplet": {"ωB97M-V": 34.5, "PW6B95-D3(BJ)": 41.9, "PBE0-D3(BJ)": 36.0, "r²SCAN-D4": 41.9}}, "charges_e": ["Rh +0.26"], "dipole_D": 2.96, "symmetry_number": 1}, "CH3OH": {"spin": "singlet", "reacting_bonds": ["O–H 0.96 Å, order 0.98"], "charges_e": ["O -0.26"], "dipole_D": 1.78, "symmetry_number": 1}, "RhH(CH3O)(acac)(CO)": {"spin": "singlet", "reacting_bonds": ["Rh–O 1.94 Å, order 0.81", "Rh–H 1.50 Å, order 0.97"], "charges_e": ["Rh +0.46"], "dipole_D": 4.29, "symmetry_number": 1}}, "the_parted_bond_in_the_product": "O–H 2.63 Å, order 0.03", "reaction_enthalpy_at_298_K_kJ_mol": {"ωB97M-V": -27.9, "PW6B95-D3(BJ)": -21.6, "PBE0-D3(BJ)": -28.3, "r²SCAN-D4": -62.8, "range": "41.2 kJ/mol, 117% of their mean size", "signs": "agree"}, "of_which_zero_point_kJ_mol": -2.0, "reaction_entropy_at_298_K_J_mol_K": -167.6, "ωB97M-V_reaction_free_energy_at_1_bar_kJ_mol": {"100 °C": 35.1, "200 °C": 52.3, "300 °C": 69.3, "400 °C": 86.2}, "paths": [{"whole_spin": "singlet", "tries": 264, "path": "The lowest found. A lower one may exist.", "stages": [{"saddle_between": "the reactants' complex and the product, by descents on the potential, whose saddle is like this one", "imaginary_mode_cm-1": "1024i", "enthalpy_over_the_free_reactants_at_298_K_kJ_mol": {"ωB97M-V": 14.0, "PW6B95-D3(BJ)": 15.7, "PBE0-D3(BJ)": 7.9, "r²SCAN-D4": -25.7, "range": "41.4 kJ/mol, 262% of their mean size", "signs": "differ"}, "of_which_zero_point_kJ_mol": -5.2, "entropy_at_298_K_J_mol_K": -173.7, "parting": ["O–H 1.54 Å, order 0.27"], "forming": ["Rh–O 2.02 Å, order 0.60", "Rh–H 1.53 Å, order 0.75"], "charge_on_the_first_reactants_atoms_e": 0.19, "structure_Å": "Rh 0.00 0.00 0.00; C -2.28 0.93 3.53; H -1.93 1.97 3.68; H -3.35 0.87 3.79; H -1.70 0.29 4.22; C -2.00 0.51 2.11; O -0.77 0.58 1.78; C -3.06 0.10 1.29; H -4.06 0.10 1.72; C -2.94 -0.28 -0.06; C -4.18 -0.63 -0.85; H -4.25 0.03 -1.72; H -5.10 -0.55 -0.25; H -4.08 -1.66 -1.22; O -1.86 -0.35 -0.73; C 0.75 -0.49 -1.64; O 1.20 -0.80 -2.63; C 2.04 0.80 1.97; H 1.61 0.14 2.75; H 3.12 0.89 2.16; H 1.57 1.79 2.09; O 1.88 0.28 0.67; H 1.01 -0.98 0.61"}], "lowest_complexes_found": [{"what": "the reactants' complex", "enthalpy_over_the_free_reactants_at_298_K_kJ_mol": {"ωB97M-V": -109.3, "PW6B95-D3(BJ)": -103.5, "PBE0-D3(BJ)": -106.2, "r²SCAN-D4": -116.4, "range": "12.9 kJ/mol, 12% of their mean size", "signs": "agree"}, "entropy_at_298_K_J_mol_K": -163.3, "parting": ["O–H 0.97 Å, order 0.93"], "forming": ["Rh–O 2.12 Å, order 0.37", "Rh–H 2.45 Å, order 0.00"], "charge_on_the_first_reactants_atoms_e": -0.18}]}], "rates": {"°C": [100, 200, 300, 400], "log10_rate_constant_cm3_per_molecule_and_s": {"ωB97M-V": [-17.2, -16.7, -16.3, -16.0], "PW6B95-D3(BJ)": [-17.4, -16.9, -16.5, -16.2], "PBE0-D3(BJ)": [-16.3, -16.0, -15.8, -15.6], "r²SCAN-D4": [-11.9, -12.5, -12.8, -13.1], "range": [5.5, 4.4, 3.7, 3.1]}, "ωB97M-V_log10_chance_per_collision": [-7.8, -7.4, -7.0, -6.8], "ωB97M-V_limited_at_300_°C_by": "a saddle", "ωB97M-V_tunnelling_factor_at_the_highest_saddle": [2.0, 1.5, 1.4, 1.3]}, "doubts": ["A single product has to lose its energy in collisions, so at a reactor's low pressure the rate can be far lower, or the product may fall apart in another way.", "Some of these results are doubtful; see the notes after them."], "notes_on_the_results": {"doubts": ["In ωB97X-D3(BJ) RhH(CH3O)(acac)(CO) has a singlet form at least 91 kJ/mol lower, in which a new O–H bond has formed and a ligand has left the Rh, so it may not last."]}, "run_times": ["search over shapes, conformers and spins, with the learned potential OrbMol-v2, 3 runs (6 to 23 atoms): 12 to 108 s each on 4 vCPUs (AMD EPYC, Intel Xeon).", "ωB97X-D3(BJ) relaxations and vibrations, and single points in four functionals, in PySCF (17 atoms): 3,216 s on 8 vCPUs (AMD EPYC).", "ωB97X-D3(BJ) relaxations and vibrations, and single points in four functionals, in PySCF (6 atoms): 31 s on 4 vCPUs (AMD EPYC).", "ωB97X-D3(BJ) relaxations and vibrations, and single points in four functionals, in PySCF (23 atoms): 3,315 s on 16 vCPUs (Intel Xeon).", "search for a reaction's path, with the learned potential OrbMol-v2, 3 runs (23 atoms): 713 to 1,039 s each on 16 vCPUs (AMD EPYC).", "ωB97X-D3(BJ) saddle search and vibrations, and single points in four functionals, in PySCF (23 atoms): 1,378 s on 16 vCPUs (AMD EPYC).", "ωB97X-D3(BJ) relaxation of a complex, its vibrations, and single points in four functionals, in PySCF (23 atoms): 3,187 s on 16 vCPUs (AMD EPYC)."]}